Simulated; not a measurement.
{"formula": "Zr5S8", "space_group": "R-3m", "property": "orbital make-up of the electronic states", "method": {"name": "r²SCAN, with Löwdin's projections of the states", "program": "our DFT code", "known_error": "In our tests on 61 crystals, our DFT code and VASP agreed within 0.05 eV on a centre and 1 point on a share nine times in ten, but another choice of orbitals often changes a share by 10 to 60% of itself, and typically moves a centre by 0.1 eV, or by 0.3 for an early metal's d and 0.7 for a metal's p."}, "notes": ["Our DFT code projects the states on free atoms' orbitals, made orthogonal by Löwdin's method, and our own script averages over energy, so counts and shares are approximate.", "A shell's centre is the mean energy of the middle 80% of its filled states, over all its element's atoms, and its marks are the means around their 10% and 90% points. Its count includes its share of the bonds, so a formally empty shell has one too.", "Energies are from the Fermi level, and states are counted down to −17 eV. A shell may have gaps between its marks, so its centre is a mean and needn't be a level. Weight in a distant band can pull a mark far out, and the centre too.", "Densities of states are of both spins, and are converged to about 5%, except beside narrow peaks and in dips. Those at the Fermi level are averaged over about 0.1 eV, so beside a steep edge they take in its tail.", "The rest of the states lies in shells that aren't named, such as most elements' outer s, or in no orbital, as between the atoms. Most metals' empty p shells aren't projected on, so their neighbours' counts and shares take in part of that weight."], "caution": "The crystal's structure or ground state is in some doubt; see the notes after the results.", "structure": {"cell": {"a": 7.28, "c": 17.972}, "sites": [["Zr", "3a", 0, 0, 0], ["Zr", "3b", 0, 0, 0.5], ["Zr", "9d", 0.5, 0, 0.5], ["S", "6c", 0, 0, 0.2473], ["S", "18h", 0.1649, 0.8351, 0.5854]], "relaxed_in": "r²SCAN", "starting_structure": "a guess, made by putting other elements into another crystal's structure, and relaxing or resizing it with learned potentials"}, "values": {"filled_shells": {"Zr 4d": {"electrons_per_atom": 2.8, "centre_eV": null, "lower_mark_eV": null, "upper_mark_eV": -0.5}, "S 3p": {"electrons_per_atom": 4.6, "centre_eV": -4.31, "lower_mark_eV": -5.8, "upper_mark_eV": -2.7}}, "states_at_the_fermi_level_per_eV_per_atom": 0.36, "mean_states_per_eV_per_atom_in_ranges_from_the_fermi_level": {"−1.5 to 0 eV": 0.2, "−0.3 to 0 eV": 0.32, "0 to 0.3 eV": 0.35, "0 to 1.5 eV": 0.56}, "shares_at_the_fermi_level_percent": {"Zr 4d": 77, "S 3p": 17, "the rest": 6}, "states_at_the_fermi_level_per_eV_per_atom_of_its_element": {"Zr 4d": 0.72, "S 3p": 0.098}}, "ground_state": {"method": "r²SCAN", "program": "our DFT code", "energy_above_hull_meV_per_atom": 0, "magnetic_order": "none"}, "notes_on_the_results": {"notes": ["Part of Zr 4d lies far down, among the s bands, which pull its lower mark down to −10.4 eV, and can pull its centre too, which comes out at −4.13 eV, so neither is given as a value.", "Within 1.5 eV of the Fermi level the density of states, per eV and atom and averaged over about 0.1 eV, is highest (0.96) at the upper end of that range. Within 1.5 eV of the Fermi level it is lowest (0.016) at the lower end of that range.", "The remaining notes are on the crystal's structure and ground state.", "Learned potentials relaxed some other structures of this formula and put them higher, and DFT didn't calculate them, so one may still be lower."]}, "run_times": {"this_property": ["Our DFT code, r²SCAN single point with density of states (13 atoms, 6×6×6 k-mesh, 11×11×11 k-mesh for the density of states): 19 s on 16 vCPUs (AMD EPYC)."]}}